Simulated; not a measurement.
{"formula": "CsMgSbS3", "space_group": "P2_1/m", "property": "effective masses", "method": {"name": "r²SCAN+rVV10 without spin–orbit coupling or phonons, as the bare bands' conductivity masses, averaged over each edge's carriers at 300 K", "program": "The DFT code and BoltzTraP2 26.3.1", "known_error": "In our tests against HSE06 with spin–orbit coupling, r²SCAN's mean masses were 8% off for the electrons of 12 semiconductors and 13% off for the holes of nine, which were mostly too light."}, "notes": ["A carrier's mass is the harmonic mean over directions.", "The distance to the next band is the least at one k-point, among the states within 0.1 eV of the edge.", "Spin–orbit coupling on its heavy atoms can change the masses markedly.", "Values are capped at 50 mₑ. A heavier mass is only rough, and the interpolation's noise can make it far too light.", "Coordinates of k are in the reciprocal axes of the conventional cell.", "The remaining notes are on the crystal's structure and ground state.", "The gap in r²SCAN+rVV10 is typically 20 to 30% too narrow, by our tests."], "values": {"electron_mass_mₑ": 0.56, "electron_masses_by_direction_mₑ": {"along b": 0.2, "along a": 2.8, "normal to the ab plane": "over 50"}, "electron_density_of_states_mass_mₑ": 1.9, "effective_density_of_conduction_states_at_300_K_per_cm3": 6.4e+19, "conduction_bottom_at": "zone-boundary point k = (0.5, 0, 0)", "distance_to_the_next_conduction_band_eV": 0.67, "hole_mass_mₑ": 2.0, "hole_masses_by_direction_mₑ": {"along b": 0.87, "at 18° from the normal to the bc plane": 3.6, "at 18° from c": 9.8}, "hole_density_of_states_mass_mₑ": 6.0, "effective_density_of_valence_states_at_300_K_per_cm3": 3.7e+20, "valence_top_at": "near k = (0, 0.23, 0.06)", "distance_to_the_next_valence_band_eV": 0.01}, "structure": {"cell": {"a": 9.494, "b": 4.069, "c": 10.014, "beta": 106.19}, "sites": [["Cs", "2e", 0.1803, 0.25, 0.2189], ["Sb", "2e", 0.6494, 0.25, 0.1338], ["Mg", "2e", 0.0984, 0.25, 0.6024], ["S", "2e", 0.1574, 0.25, 0.8584], ["S", "2e", 0.5671, 0.25, 0.8802], ["S", "2e", 0.829, 0.25, 0.4934]], "relaxed_in": "r²SCAN+rVV10", "starting_structure": "a guess, made by putting other elements into a known structure and scaling its cell"}, "ground_state": {"method": "r²SCAN+rVV10", "program": "dft", "energy_above_hull_meV_per_atom": 83, "magnetic_order": "none"}, "notes_on_the_results": {"notes": ["Electrons, whose edge lies at the zone-boundary point k = (0.5, 0, 0): 0.20 mₑ along b, 2.78 along a and 130 normal to the ab plane, with a harmonic mean of 0.56. Their density-of-states mass, with all bands and valleys, is 1.86 mₑ. At the edge's own wavevector, the next band lies 0.90 eV higher. Among the states within 0.1 eV of the edge, that vertical distance falls to about 0.67 eV."]}, "run_times": {"this_property": ["r²SCAN+rVV10 single point with band energies, 6 runs (12 atoms, 24 k-points): from 7 s (bands at 48 k-points) to 27 s (bands at 320 k-points) on 16 vCPUs (Intel Xeon), summing to 97 s.", "r²SCAN+rVV10 single point with band energies (12 atoms, 24 k-points, bands at 1 k-point): 11 s on 4 vCPUs (Intel Xeon).", "BoltzTraP2, band interpolation and Boltzmann transport (12 atoms, 3 bands, 709 irreducible k-points): 22 s on 4 vCPUs (AMD EPYC).", "Together these used 28 vCPU-minutes."]}}